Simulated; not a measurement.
{"material": "Cmcm Zr₃AlN(010) on Cmc2₁ Sr₂Nb₂O₇(010)", "family": "metals on semiconductors and insulators", "design": {"substrate": "Sr2Nb2O7", "film": "Zr3AlN", "fit": 1}, "method": "One abrupt interface between two stoichiometric slabs in vacuum, at 0 K, with the film strained to the substrate. Indices are on the axes of each space group's standard setting. Each crystal was relaxed beforehand in r²SCAN+rVV10 in VASP. The learned potential PET-MAD ranked its faces and endings, and with D3 chose the arrangement, and but for magnetic metals and some other magnets set the film's thinning and inner displacements and each slab's far face, which DFT holds as they are. r²SCAN+rVV10 in our DFT code (PAW, 480 eV, dipole correction) relaxed up to 6 Å on each side of the interface, and the same atoms of each slab alone, for up to three pairs of endings. The values are those of the pair with the highest work of separation less the cost of its two cuts, which is the potential's less what the bare slabs gain in DFT. Band edges are those of the unstrained bulk crystals in HSE06, plus any spin–orbit shift, lined up by the atoms' potentials in each slab's middle, and followed to the interface along any field there. The spin–orbit shifts of Sr₂Nb₂O₇ are from r²SCAN in VASP. For Sr₂Nb₂O₇, VASP's first run ended with a residual of over 0.02 in its density, so the shifts are a second's, which left the kinetic energy's density unmixed.", "check_against_measurements": {"summary": "The barriers were compared with published measurements on 249 pairs, whatever face was measured and with a pair's two barriers related by its measured gap, and were 0.45 eV off for electrons and 0.53 for holes (root mean square), with the largest misses on wide gaps. Their differences between two substrates under one metal beat predicting none, though for electrons only narrowly without the gaps of over 5 eV, but those between two metals on one substrate didn't: they were 0.44 eV off against 0.38, though 70% of those measured at 0.2 eV or more had the right sign. The works were compared with those of 62 pairs, mostly from liquid drops on ceramics or glass and then raised by 28% (the median by which the solid metals' calculated surface energies exceed their liquids' measured surface tensions), and were 0.76 J/m² too high on average, most of all on nitrides, SiC and diamond, and their differences were worse than predicting none (1.04 against 0.54 J/m²). The dipole is unchecked. Where two metals' barriers were calculated to differ by 0.65 eV or more, the measured difference was typically a third of that, so a ranking of metals is the calculation's, and may not hold in real contacts. The 25 electron barriers that were calculated at 0.6 eV or less, with 1.5 eV or more for holes, were 0.5 eV too low on average. About a fifth of the library was added after this comparison: most of its magnets, ordered alloys and semimetals, every crystal of over 24 atoms, and those with Pr, Nd or a noble gas. Eleven electron barriers with those metals, seven of them Cr's, were then 0.77 eV off, or 0.43 without Cr on BN, which was 2.2 eV too low. Three more were stopped unfinished.", "properties": {"electron barrier": {"bar": "missed, with an error in a change of substrate of 0.63 eV, against a bar of 0.40 and 1.31 for predicting no change", "least_change_taken_as_resolved": "0.65 eV"}, "hole barrier": {"bar": "missed, with an error in a change of substrate of 0.80 eV, against a bar of 0.40 and 1.71 for predicting no change", "least_change_taken_as_resolved": "0.8 eV"}}, "failed": {"a barrier's change between two metals on one substrate": "an error of 0.44 eV, against a bar of 0.40 and 0.38 for predicting no change", "work of separation": "an error in a change of 1.04 J/m², against a bar of 0.45 and 0.54 for predicting no change"}}, "known_limit": "Against measurements of liquid metals on crystals with a gap, this method's works of separation did worse than predicting no change. They are those of ideal, clean faces, and can be many times the measured ones, above all on diamond, SiC and nitrides. Our DFT code often warns that a k-mesh, which is shifted off Γ, lacks the crystal's symmetry. For 107 bulk crystals with that warning, the HSE06 gaps were within 0.1 eV of VASP's. Its effect on the slabs is untested.", "warnings": ["Nothing tests how far the two crystals would react in time, or whether this interface could be grown. Other faces, endings or oxygen contents can give very different values."], "caution": "Some of these results are doubtful; see the notes after them.", "substrate": {"formula": "Sr2Nb2O7", "space_group": "Cmc2_1", "lattice_lengths_A": [3.961, 26.652, 5.713], "face": "(010)", "cells_in_the_ending": 1, "outer_planes_before_relaxing": "SrO, O at 0.4 Å, Nb at 1.4 Å, O at 1.7 Å", "on_the_relaxed_bare_face": "each element's outermost atom lies at a depth of 0.0 Å for O, 0.7 Å for Sr and 1.3 Å for Nb", "hse06_gap_eV": 4.16, "r2scan_rvv10_gap_without_spin_orbit_coupling_eV": 3.18, "spin_orbit_coupling_included": true, "bare_ionisation_energy_eV": 7.71, "bare_electron_affinity_eV": 3.55}, "film": {"formula": "Zr3AlN", "space_group": "Cmcm", "lattice_lengths_A": [3.361, 11.527, 8.983], "face": "(010)", "cells_in_the_ending": 1, "outer_planes_before_relaxing": "Zr₂, Zr at 0.9 Å, N₂ at 1.5 Å, Zr at 2.0 Å", "on_the_relaxed_bare_face": "each element's outermost atom lies at a depth of 0.0 Å for Zr, 1.3 Å for N and 4.3 Å for Al", "note": "The lattice lengths are the unstrained crystal's, and the bare levels the strained film's.", "bare_work_function_eV": 3.95}, "fit": "3 cells of Zr₃AlN(010) on 4 of Sr₂Nb₂O₇(010), with [100] along [20-1], in 90.5 Å² and 236 atoms; the film is strained by +3.3% and −3.3% in the plane and +0.4% along its normal", "values": {"electron_barrier_eV": 0.01, "hole_barrier_eV": 4.15, "work_of_separation_J_per_m2": 2.27, "shortest_distance_across_A": 2.02, "interface_dipole_eV": 0.39}, "standard_errors": {"electron_barrier_eV": 0.2, "hole_barrier_eV": 0.2, "interface_dipole_eV": 0.2}, "definitions": {"electron_barrier_eV": "The substrate's conduction edge less the Fermi level.", "hole_barrier_eV": "The Fermi level less the substrate's valence edge.", "work_of_separation_J_per_m2": "The energy to part the interface into two relaxed slabs, with the film still strained.", "shortest_distance_across_A": "The shortest distance between an atom of the substrate and one of the film.", "interface_dipole_eV": "How far joining raises the film's levels against the substrate's, from where a common vacuum level puts them.", "standard_errors": "Rough allowances for tied endings, a field in a slab, charge in r²SCAN's bands or a semimetal's gap on the k-mesh. They aren't statistical, and leave out the method's own error."}, "search": ["the learned potential PET-MAD, with D3's dispersion, relaxed 30 placings of 3 pairs of endings, and has a work of separation of 2.53 J/m² for this one", "Sr₂Nb₂O₇ ends, before relaxing and in one cell of its face, in SrO, O at 0.4 Å, Nb at 1.4 Å, O at 1.7 Å", "Zr₃AlN ends, before relaxing and in one cell of its face, in Zr₂, Zr at 0.9 Å, N₂ at 1.5 Å, Zr at 2.0 Å"], "other_endings": ["in the same DFT with Zr₃AlN ending in Al, Zr₂ at 1.5 Å, Zr at 2.4 Å, N₂ at 2.9 Å (the cut goes through a plane of Al₂, and leaves it partly filled, with Al), which ranks 0.91 J/m² behind: electron barrier 0.01 eV, hole barrier 4.15 eV, dipole +1.22 eV and work of separation 1.31 J/m², with a bare work function of 4.78 eV for Zr₃AlN and Al–O nearest across (its joined cell's furthest atom, of Sr, moved 1.67 Å; less sure, for charge in r²SCAN's own bands and a rearranged joined cell)", "in the same DFT with Zr₃AlN ending in Al₂, Zr₂ at 1.5 Å, Zr at 2.4 Å, N₂ at 2.9 Å, which ranks 1.26 J/m² behind: electron barrier 0.22 eV, hole barrier 3.94 eV, dipole +0.42 eV and work of separation 1.00 J/m², with a bare work function of 4.20 eV for Zr₃AlN and Al–O nearest across (its joined cell's furthest atom, of Sr, moved 1.17 Å; less sure, for charge in r²SCAN's own bands)"], "bonding": "shortest distance across 2.02 Å (Zr–O, the film's atom first); contacts within 1.17 times their covalent radii and 0.7 Å of both atoms' shortest: Zr–O 21.0 per nm² at 2.02–2.67 Å", "structure": {"cell_A": [[7.922, 5.713, 0.0], [-7.922, 5.713, 0.0], [0.0, 0.0, 50.4]], "symbols": "O Sr O Nb O O O Nb Sr O O O O Sr Nb O O O Nb O Sr O O Sr O Nb O O O Nb Sr O O O O Sr Nb O O O Nb O Sr O O Sr O Nb O O O Nb Sr O O O O Sr Nb O O O Nb O Sr O O Sr O Nb O O O Nb Sr O O O O Sr Nb O O O Nb O Sr O O Sr O Nb O O O Nb Sr O O O O Sr Nb O O O Nb O Sr O O Sr O Nb O O O Nb Sr O O O O Sr Nb O O O Nb O Sr O O Sr O Nb O O O Nb Sr O O O O Sr Nb O O O Nb O Sr O O Sr O Nb O O O Nb Sr O O O O Sr Nb O O O Nb O Sr O Al Al Zr Zr Zr N N Zr Zr Zr Al Al Zr Zr Zr N N Zr Zr Zr Al Al Zr Zr Zr N N Zr Zr Zr Al Al Zr Zr Zr N N Zr Zr Zr Al Al Zr Zr Zr N N Zr Zr Zr Al Al Zr Zr Zr N N Zr Zr Zr", "substrate_atoms": 176, "positions_from_the_learned_potential_A": [[-3.96, 6.76, 7.2], [-1.98, 8.12, 7.89], [3.96, 3.89, 7.58], [3.97, 5.46, 8.48], [-1.98, 5.67, 8.86], [-3.96, 7.46, 9.88], [3.96, 4.61, 10.43], [3.97, 2.88, 11.34], [-1.98, 5.73, 11.49], [-1.98, 8.71, 11.57], [-3.96, 7.14, 12.68], [3.96, 4.28, 13.1], [-1.98, 5.86, 14.19], [-1.98, 8.59, 14.27], [-3.96, 5.72, 14.44], [-3.96, 7.45, 15.36], [3.96, 4.56, 15.86], [-1.98, 8.6, 16.92], [-3.96, 8.4, 17.22], [-3.96, 6.89, 18.23], [5.94, 5.35, 18.39], [-0.0, 9.61, 18.63], [-1.98, 6.76, 20.47], [-3.96, 8.21, 20.72], [-1.98, 9.75, 20.87], [5.94, 5.55, 21.89], [-3.96, 5.74, 22.19], [-1.98, 7.41, 23.24], [5.94, 4.6, 23.74], [-1.98, 8.58, 24.66], [-0.0, 5.73, 24.84], [3.96, 3.0, 24.91], [-1.98, 7.14, 26.01], [-1.98, 9.99, 26.42], [0.01, 5.97, 27.62], [3.91, 3.01, 27.59], [-1.98, 5.84, 27.61], [-2.07, 7.31, 29.0], [5.94, 4.46, 29.11], [0.01, 8.58, 30.39], [-1.96, 8.68, 30.49], [-2.03, 7.27, 32.24], [4.07, 5.84, 30.37], [5.91, 4.4, 31.81], [0.0, 1.04, 7.2], [1.98, 2.41, 7.89], [0.0, 3.89, 7.58], [0.0, 5.46, 8.48], [-5.94, 5.67, 8.86], [0.0, 1.75, 9.88], [0.0, 4.61, 10.43], [0.01, 2.88, 11.34], [-5.94, 5.73, 11.49], [1.98, 2.99, 11.57], [0.0, 1.42, 12.68], [-0.0, 4.28, 13.1], [-5.94, 5.86, 14.19], [1.98, 2.87, 14.27], [0.0, 0.01, 14.44], [0.0, 1.74, 15.36], [-0.0, 4.56, 15.86], [1.98, 2.88, 16.92], [-0.0, 2.69, 17.22], [0.0, 1.18, 18.23], [1.98, 5.35, 18.39], [3.96, 3.9, 18.63], [-5.94, 6.76, 20.47], [-0.0, 2.5, 20.72], [1.98, 4.04, 20.87], [1.98, 5.55, 21.89], [0.0, 0.03, 22.19], [1.98, 1.7, 23.24], [1.98, 4.6, 23.74], [1.98, 2.86, 24.66], [-3.96, 5.73, 24.84], [0.0, 3.0, 24.91], [-5.94, 7.14, 26.01], [1.98, 4.28, 26.42], [-3.96, 5.85, 27.66], [0.02, 3.02, 27.58], [-5.95, 5.88, 27.64], [1.95, 1.82, 28.79], [1.99, 4.54, 29.18], [3.95, 3.08, 30.65], [1.94, 3.12, 30.66], [-5.91, 6.93, 31.21], [-0.02, 6.02, 30.26], [1.5, 4.88, 31.73], [0.0, 6.76, 7.2], [1.98, 8.12, 7.89], [0.0, 9.6, 7.58], [0.0, 11.17, 8.48], [1.98, 5.67, 8.86], [0.0, 7.46, 9.88], [0.0, 10.32, 10.43], [0.01, 8.59, 11.34], [1.99, 5.73, 11.49], [1.98, 8.71, 11.57], [-0.0, 7.14, 12.68], [-0.0, 9.99, 13.1], [1.98, 5.86, 14.19], [1.98, 8.59, 14.27], [-0.0, 5.72, 14.44], [-0.0, 7.45, 15.36], [-0.0, 10.27, 15.86], [1.98, 8.6, 16.92], [-0.0, 8.4, 17.22], [-0.0, 6.89, 18.23], [-5.94, 5.35, 18.39], [-3.96, 3.9, 18.63], [1.98, 6.76, 20.47], [-0.0, 8.21, 20.72], [1.98, 9.75, 20.87], [-5.94, 5.55, 21.89], [-0.0, 5.74, 22.19], [1.98, 7.41, 23.24], [-5.94, 4.6, 23.74], [1.98, 8.58, 24.66], [3.96, 5.73, 24.84], [0.0, 8.71, 24.91], [1.98, 7.14, 26.01], [1.98, 9.99, 26.42], [3.96, 5.9, 27.64], [0.02, 8.74, 27.6], [1.99, 5.85, 27.66], [2.03, 7.35, 29.06], [-6.06, 4.57, 29.19], [-3.96, 3.26, 30.12], [2.0, 8.8, 30.59], [2.95, 7.75, 32.13], [-0.01, 0.2, 30.27], [1.57, 10.2, 32.06], [3.96, 6.76, 7.2], [-1.98, 2.41, 7.89], [-3.96, 3.89, 7.58], [-3.96, 5.46, 8.48], [5.94, 5.67, 8.86], [3.96, 7.46, 9.88], [-3.96, 4.61, 10.43], [-3.95, 2.88, 11.34], [5.95, 5.73, 11.49], [-1.98, 2.99, 11.57], [3.96, 7.14, 12.68], [-3.96, 4.28, 13.1], [5.94, 5.86, 14.19], [-1.98, 2.87, 14.27], [3.96, 5.72, 14.44], [3.96, 7.45, 15.36], [-3.96, 4.56, 15.86], [-1.98, 2.88, 16.92], [3.96, 8.4, 17.22], [3.96, 6.89, 18.23], [-1.98, 5.35, 18.39], [-0.0, 3.9, 18.63], [5.94, 6.76, 20.47], [3.96, 8.21, 20.72], [-1.98, 4.04, 20.87], [-1.98, 5.55, 21.89], [3.96, 5.74, 22.19], [-1.98, 1.7, 23.24], [-1.98, 4.6, 23.74], [-1.98, 2.86, 24.66], [-0.0, 0.02, 24.84], [-3.96, 3.0, 24.91], [5.94, 7.14, 26.01], [-1.98, 4.28, 26.42], [-0.0, 0.19, 27.59], [-3.98, 2.99, 27.57], [5.94, 5.83, 27.6], [-1.95, 1.68, 28.91], [-1.83, 4.57, 29.18], [-0.06, 3.04, 30.68], [-2.01, 3.01, 30.47], [5.95, 7.02, 31.65], [-3.9, 5.83, 30.38], [-2.26, 4.23, 32.15], [-4.54, 4.53, 43.2], [2.07, 3.58, 43.12], [-2.07, 3.84, 41.91], [-4.36, 7.12, 41.91], [0.75, 2.62, 40.8], [-0.57, 4.53, 40.41], [-5.86, 6.43, 40.42], [-4.53, 4.53, 39.98], [0.93, 5.21, 38.94], [-4.72, 7.65, 38.94], [-3.2, 5.51, 37.61], [0.77, 2.64, 37.62], [-3.49, 3.01, 36.15], [-5.57, 6.03, 36.09], [2.11, 3.51, 35.28], [0.75, 5.38, 34.63], [-4.49, 7.39, 34.55], [2.03, 9.23, 33.86], [-0.13, 3.94, 33.1], [-6.06, 6.68, 33.2], [0.75, 8.34, 43.2], [-0.57, 1.67, 43.12], [3.21, 7.65, 41.91], [-7.0, 5.21, 41.91], [6.03, 6.43, 40.8], [-3.21, 2.62, 40.41], [-0.58, 10.24, 40.42], [0.75, 8.34, 39.98], [-1.71, 3.3, 38.94], [-7.36, 5.75, 38.94], [2.04, 9.29, 37.61], [6.02, 6.43, 37.62], [1.8, 6.76, 36.14], [-0.35, 9.91, 36.08], [-0.55, 1.73, 35.35], [-1.84, 3.51, 34.69], [-7.23, 5.5, 34.65], [-0.66, 7.36, 34.03], [-3.0, 2.29, 33.26], [6.77, 5.42, 33.32], [-1.9, 6.43, 43.2], [4.71, 5.48, 43.12], [0.57, 5.75, 41.91], [-1.72, 9.02, 41.91], [3.39, 4.53, 40.8], [2.07, 6.43, 40.41], [-3.22, 8.33, 40.42], [-1.89, 6.43, 39.98], [3.57, 7.11, 38.94], [-2.08, 9.56, 38.94], [-0.59, 7.39, 37.58], [3.38, 4.52, 37.61], [-0.82, 4.87, 36.07], [-2.97, 7.99, 36.05], [4.65, 5.5, 35.3], [3.39, 7.39, 34.76], [-1.91, 9.35, 34.58], [-3.03, 5.44, 33.9], [2.25, 6.04, 33.26], [-3.4, 8.82, 33.05]], "relaxed_positions_A": [[-3.96, 6.76, 7.2], [-1.98, 8.12, 7.89], [3.96, 3.89, 7.58], [3.97, 5.46, 8.48], [-1.98, 5.67, 8.86], [-3.96, 7.46, 9.88], [3.96, 4.61, 10.43], [3.97, 2.88, 11.34], [-1.98, 5.73, 11.49], [-1.98, 8.71, 11.57], [-3.96, 7.14, 12.68], [3.96, 4.28, 13.1], [-1.98, 5.86, 14.19], [-1.98, 8.59, 14.27], [-3.96, 5.72, 14.44], [-3.96, 7.45, 15.36], [3.96, 4.56, 15.86], [-1.98, 8.6, 16.92], [-3.96, 8.4, 17.22], [-3.96, 6.89, 18.23], [5.94, 5.35, 18.39], [0.0, 9.61, 18.63], [-1.98, 6.76, 20.47], [-3.96, 8.21, 20.72], [-1.98, 9.75, 20.87], [5.94, 5.55, 21.89], [-3.96, 5.74, 22.19], [-1.98, 7.41, 23.24], [5.94, 4.6, 23.74], [-1.98, 8.58, 24.66], [0.0, 5.73, 24.84], [3.96, 3.0, 24.91], [-1.98, 7.14, 26.01], [-1.98, 9.99, 26.42], [0.01, 5.95, 27.64], [3.91, 3.02, 27.6], [-1.98, 5.84, 27.6], [-2.09, 7.35, 28.96], [5.88, 4.49, 29.11], [0.01, 8.61, 30.27], [-1.92, 8.68, 30.45], [-1.83, 7.42, 32.15], [4.02, 5.84, 30.4], [5.87, 4.41, 31.77], [0.0, 1.04, 7.2], [1.98, 2.41, 7.89], [0.0, 3.89, 7.58], [0.0, 5.46, 8.48], [-5.94, 5.67, 8.86], [0.0, 1.75, 9.88], [0.0, 4.61, 10.43], [0.01, 2.88, 11.34], [-5.94, 5.73, 11.49], [1.98, 2.99, 11.57], [0.0, 1.42, 12.68], [0.0, 4.28, 13.1], [-5.94, 5.86, 14.19], [1.98, 2.87, 14.27], [0.0, 0.01, 14.44], [0.0, 1.74, 15.36], [0.0, 4.56, 15.86], [1.98, 2.88, 16.92], [0.0, 2.69, 17.22], [0.0, 1.18, 18.23], [1.98, 5.35, 18.39], [3.96, 3.9, 18.63], [-5.94, 6.76, 20.47], [0.0, 2.5, 20.72], [1.98, 4.04, 20.87], [1.98, 5.55, 21.89], [0.0, 0.03, 22.19], [1.98, 1.7, 23.24], [1.98, 4.6, 23.74], [1.98, 2.86, 24.66], [-3.96, 5.73, 24.84], [0.0, 3.0, 24.91], [-5.94, 7.14, 26.01], [1.98, 4.28, 26.42], [-3.97, 5.82, 27.66], [0.04, 3.03, 27.59], [-5.95, 5.87, 27.65], [1.95, 1.78, 28.81], [2.03, 4.46, 29.13], [3.97, 2.94, 30.72], [1.95, 3.1, 30.69], [-6.03, 6.94, 31.26], [0.03, 6.02, 30.32], [1.8, 4.94, 31.63], [0.0, 6.76, 7.2], [1.98, 8.12, 7.89], [0.0, 9.6, 7.58], [0.0, 11.17, 8.48], [1.98, 5.67, 8.86], [0.0, 7.46, 9.88], [0.0, 10.32, 10.43], [0.01, 8.59, 11.34], [1.99, 5.73, 11.49], [1.98, 8.71, 11.57], [0.0, 7.14, 12.68], [0.0, 9.99, 13.1], [1.98, 5.86, 14.19], [1.98, 8.59, 14.27], [0.0, 5.72, 14.44], [0.0, 7.45, 15.36], [0.0, 10.27, 15.86], [1.98, 8.6, 16.92], [0.0, 8.4, 17.22], [0.0, 6.89, 18.23], [-5.94, 5.35, 18.39], [-3.96, 3.9, 18.63], [1.98, 6.76, 20.47], [0.0, 8.21, 20.72], [1.98, 9.75, 20.87], [-5.94, 5.55, 21.89], [0.0, 5.74, 22.19], [1.98, 7.41, 23.24], [-5.94, 4.6, 23.74], [1.98, 8.58, 24.66], [3.96, 5.73, 24.84], [0.0, 8.71, 24.91], [1.98, 7.14, 26.01], [1.98, 9.99, 26.42], [3.97, 5.91, 27.63], [0.04, 8.75, 27.59], [1.99, 5.85, 27.65], [2.05, 7.32, 29.04], [-6.07, 4.58, 29.21], [-3.97, 3.26, 30.1], [2.01, 8.79, 30.64], [3.01, 7.73, 32.11], [-0.06, 0.18, 30.26], [1.46, 10.05, 32.1], [3.96, 6.76, 7.2], [-1.98, 2.41, 7.89], [-3.96, 3.89, 7.58], [-3.96, 5.46, 8.48], [5.94, 5.67, 8.86], [3.96, 7.46, 9.88], [-3.96, 4.61, 10.43], [-3.95, 2.88, 11.34], [5.95, 5.73, 11.49], [-1.98, 2.99, 11.57], [3.96, 7.14, 12.68], [-3.96, 4.28, 13.1], [5.94, 5.86, 14.19], [-1.98, 2.87, 14.27], [3.96, 5.72, 14.44], [3.96, 7.45, 15.36], [-3.96, 4.56, 15.86], [-1.98, 2.88, 16.92], [3.96, 8.4, 17.22], [3.96, 6.89, 18.23], [-1.98, 5.35, 18.39], [0.0, 3.9, 18.63], [5.94, 6.76, 20.47], [3.96, 8.21, 20.72], [-1.98, 4.04, 20.87], [-1.98, 5.55, 21.89], [3.96, 5.74, 22.19], [-1.98, 1.7, 23.24], [-1.98, 4.6, 23.74], [-1.98, 2.86, 24.66], [0.0, 0.02, 24.84], [-3.96, 3.0, 24.91], [5.94, 7.14, 26.01], [-1.98, 4.28, 26.42], [-0.01, 0.15, 27.6], [-3.99, 2.99, 27.57], [5.93, 5.85, 27.59], [-1.9, 1.74, 28.88], [-1.83, 4.61, 29.2], [-0.07, 3.2, 30.76], [-2.03, 3.06, 30.47], [5.88, 7.09, 31.56], [-3.97, 5.84, 30.41], [-2.36, 4.24, 32.15], [-4.53, 4.5, 43.21], [2.07, 3.55, 43.14], [-2.07, 3.82, 41.93], [-4.36, 7.09, 41.93], [0.75, 2.6, 40.82], [-0.57, 4.51, 40.43], [-5.86, 6.4, 40.43], [-4.53, 4.5, 40.0], [0.94, 5.19, 38.95], [-4.72, 7.63, 38.96], [-3.19, 5.48, 37.62], [0.78, 2.62, 37.59], [-3.44, 2.94, 36.19], [-5.6, 6.06, 36.12], [2.1, 3.52, 35.24], [0.74, 5.38, 34.64], [-4.48, 7.33, 34.62], [2.05, 9.25, 33.96], [-0.17, 3.94, 33.14], [-6.07, 6.71, 33.26], [0.75, 8.31, 43.21], [-0.57, 1.65, 43.14], [3.21, 7.63, 41.93], [-7.0, 5.19, 41.93], [6.03, 6.41, 40.82], [-3.21, 2.6, 40.43], [-0.58, 10.21, 40.43], [0.75, 8.31, 40.0], [-1.71, 3.28, 38.95], [-7.36, 5.72, 38.96], [2.04, 9.26, 37.62], [6.02, 6.39, 37.58], [1.81, 6.73, 36.17], [-0.35, 9.87, 36.07], [-0.53, 1.71, 35.31], [-1.84, 3.48, 34.69], [-7.22, 5.45, 34.68], [-0.62, 7.31, 34.02], [-3.01, 2.25, 33.3], [6.77, 5.32, 33.33], [-1.89, 6.41, 43.21], [4.71, 5.46, 43.14], [0.57, 5.72, 41.93], [-1.72, 9.0, 41.93], [3.39, 4.5, 40.82], [2.07, 6.41, 40.43], [-3.22, 8.31, 40.43], [-1.89, 6.41, 40.0], [3.58, 7.09, 38.95], [-2.08, 9.53, 38.96], [-0.59, 7.36, 37.61], [3.37, 4.49, 37.59], [-0.81, 4.83, 36.09], [-2.97, 7.99, 36.07], [4.62, 5.46, 35.29], [3.38, 7.39, 34.77], [-1.91, 9.31, 34.6], [-3.1, 5.36, 34.0], [2.24, 6.08, 33.28], [-3.42, 8.75, 33.08]], "largest_force_eV_per_A": 0.065}, "notes_on_the_results": {"warnings": ["The Fermi level has reached r²SCAN's own conduction band, whose carriers hold it back, so the barriers are less sure. The edges are read just behind the relaxed atoms.", "The joined cell has rearranged, moving an atom of Sr in Sr₂Nb₂O₇ by 1.5 Å, and another search could end elsewhere.", "The comparison with measurements had no search of the whole zone, and took every spin–orbit shift from r²SCAN, so it doesn't test how the edges of Sr₂Nb₂O₇ are found here."]}, "run_times": ["structure search with the learned potential PET-MAD and D3 (236 atoms): 1,072 s on 16 vCPUs (AMD EPYC).", "r²SCAN+rVV10 potentials and edges of a bulk crystal in our DFT code (22 atoms): 8 s on 16 vCPUs (AMD EPYC).", "HSE06 band edges of a bulk crystal in our DFT code (22 atoms): 18 s on 60 vCPUs (AMD EPYC).", "r²SCAN+rVV10 relaxation of a slab in our DFT code, 7 runs (60 to 236 atoms): 57 to 1,736 s each on 16 vCPUs (AMD EPYC).", "r²SCAN+rVV10 single point of a slab in our DFT code, 3 runs (236 atoms): 421 to 513 s each on 60 vCPUs (Intel Xeon).", "r²SCAN+rVV10 single point of a slab in our DFT code, 4 runs (60 to 176 atoms): 37 to 246 s each on 16 vCPUs (AMD EPYC).", "HSE06 band edges of Sr₂Nb₂O₇, at listed points and over the zone, in our DFT code (22 atoms): 27 s on 16 vCPUs (AMD EPYC)."]}